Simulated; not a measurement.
{"series": "P in conducting nitrides, at vacancies", "what_changes": "the host", "about": "These values are gathered from the members' own records, and the series may have further members that aren't given here. A pair of members is compared in the methods that have both. The methods disagree on it if two put it in opposite orders, each by more than any stated margin, and it's otherwise too close to tell if one is within that margin. Signs are counted likewise. A percentage is null where the mean size is within the margin. Agreement between methods doesn't show that they're right.", "quantities": [{"quantity": "the static solution energy from the guest's element, with the removed atom going to its own pure element, in eV", "methods_and_checks": ["The guest's element is taken as P₂ gas, which is not its standard state. Calculated in VASP, in an ideal crystal, at r²SCAN's structures, which began from learned potentials' searches. The other methods are single points. We found no sound measurement for this sort of guest and host, so these values are unchecked."], "members": [{"member": "TiN (N site)", "note": "Its own record lists a doubt.", "r²SCAN": 3.52, "r²SCAN+rVV10": 3.53, "PBEsol": 3.29, "RPBE": 2.99}, {"member": "TiN (Ti site)", "note": "Its own record lists a doubt.", "r²SCAN": 5.4, "r²SCAN+rVV10": 5.27, "PBEsol": 4.64, "RPBE": 5.03}, {"member": "Ti₂N (N site)", "note": "This crystal has empty places, and in the lowest interstitial at least one of its atoms has left its own site, which may take a high barrier. The values assume that such an atom stays near, though it may go off altogether and leave the guest with a vacancy. By the quicker settings, the guest in the undisturbed crystal lies about 0.6 eV higher, and would have a higher solution energy, a stronger binding to vacancies and perhaps a lower barrier, by up to that much. Its own record lists a doubt.", "r²SCAN": 2.21, "r²SCAN+rVV10": 2.22, "PBEsol": 2.2, "RPBE": 1.9}, {"member": "Ti₂N (Ti site)", "note": "This crystal has empty places, and in the lowest interstitial at least one of its atoms has left its own site, which may take a high barrier. The values assume that such an atom stays near, though it may go off altogether and leave the guest with a vacancy. By the quicker settings, the guest in the undisturbed crystal lies about 0.6 eV higher, and would have a higher solution energy, a stronger binding to vacancies and perhaps a lower barrier, by up to that much. That vacancy isn't a plain one: with the guest a host atom leaves its site. Its own record lists a doubt.", "r²SCAN": 2.11, "r²SCAN+rVV10": 2.04, "PBEsol": 2.16, "RPBE": 2.23}, {"member": "ordered TiAlN₂ (Al site)", "note": "That vacancy isn't a plain one: when alone a host atom takes another element's site, and with the guest a host atom takes another element's site. Its own record lists a doubt.", "r²SCAN": 4.03, "r²SCAN+rVV10": 3.86, "PBEsol": 3.13, "RPBE": 3.59}, {"member": "ordered TiAlN₂ (N site)", "note": "Its own record lists a doubt.", "r²SCAN": 4.49, "r²SCAN+rVV10": 4.47, "PBEsol": 4.12, "RPBE": 3.77}, {"member": "ordered TiAlN₂ (Ti site)", "note": "That vacancy isn't a plain one: when alone a host atom takes another element's site, and with the guest a host atom takes another element's site. Its own record lists a doubt.", "r²SCAN": 5.41, "r²SCAN+rVV10": 5.27, "PBEsol": 4.67, "RPBE": 4.99}, {"member": "ZrN (N site)", "r²SCAN": 2.38, "r²SCAN+rVV10": 2.36, "PBEsol": 2.31, "RPBE": 2.05}, {"member": "ZrN (Zr site)", "r²SCAN": 4.73, "r²SCAN+rVV10": 4.71, "PBEsol": 5.09, "RPBE": 4.82}, {"member": "orthorhombic MoN (Mo site)", "note": "Its own record lists a doubt.", "r²SCAN": 2.68, "r²SCAN+rVV10": 2.57, "PBEsol": 2.44, "RPBE": 2.71}, {"member": "orthorhombic MoN (N site)", "note": "Its own record lists a doubt.", "r²SCAN": 1.34, "r²SCAN+rVV10": 1.35, "PBEsol": 1.48, "RPBE": 1.1}, {"member": "HfN (Hf site)", "note": "Its own record lists a doubt.", "r²SCAN": 4.23, "r²SCAN+rVV10": 4.25, "PBEsol": 4.63, "RPBE": 4.19}, {"member": "HfN (N site)", "note": "Its own record lists a doubt.", "r²SCAN": 2.75, "r²SCAN+rVV10": 2.75, "PBEsol": 2.64, "RPBE": 2.31}, {"member": "Ta₂N (N site)", "note": "This crystal has empty places, and in the lowest interstitial at least one of its atoms has left its own site, which may take a high barrier. The values assume that such an atom stays near, though it may go off altogether and leave the guest with a vacancy. By the quicker settings, the guest in the undisturbed crystal lies about 0.8 eV higher, and would have a higher solution energy, a stronger binding to vacancies and perhaps a lower barrier, by up to that much. N has 2 kinds of site, and its lowest vacancy found is on the Wyckoff site 2d with or without the guest. Its own record lists a doubt.", "r²SCAN": 2.35, "r²SCAN+rVV10": 2.35, "PBEsol": 2.37, "RPBE": 2.07}, {"member": "Ta₂N (Ta site)", "note": "This crystal has empty places, and in the lowest interstitial at least one of its atoms has left its own site, which may take a high barrier. The values assume that such an atom stays near, though it may go off altogether and leave the guest with a vacancy. By the quicker settings, the guest in the undisturbed crystal lies about 0.8 eV higher, and would have a higher solution energy, a stronger binding to vacancies and perhaps a lower barrier, by up to that much. That vacancy isn't a plain one: with the guest a host atom leaves its site. Its own record lists a doubt.", "r²SCAN": 1.44, "r²SCAN+rVV10": 1.38, "PBEsol": 1.43, "RPBE": 1.6}, {"member": "Ta₄N₅ (N site)", "note": "N has 2 kinds of site, and its lowest vacancy found is on the Wyckoff site 8h with or without the guest.", "r²SCAN": 2.44, "r²SCAN+rVV10": 2.4, "PBEsol": 2.43, "RPBE": 2.21}, {"member": "Ta₄N₅ (Ta site)", "r²SCAN": 3.78, "r²SCAN+rVV10": 3.67, "PBEsol": 3.64, "RPBE": 3.86}, {"member": "ε-TaN (N site)", "note": "Its own record lists a doubt.", "r²SCAN": 3.41, "r²SCAN+rVV10": 3.41, "PBEsol": 3.27, "RPBE": 2.97}, {"member": "ε-TaN (Ta site)", "note": "Ta has 2 kinds of site, and its lowest vacancy found is on the Wyckoff site 2d alone, and on the site 1a with the guest, so the binding energy includes that move. Its own record lists a doubt.", "r²SCAN+rVV10": 3.22, "PBEsol": 2.63, "RPBE": 3.26}, {"member": "θ-TaN (N site)", "note": "Its own record lists a doubt.", "r²SCAN": 2.33, "r²SCAN+rVV10": 2.32, "PBEsol": 2.17, "RPBE": 1.91}, {"member": "θ-TaN (Ta site)", "note": "Its own record lists a doubt.", "r²SCAN": 4.39, "r²SCAN+rVV10": 4.25, "PBEsol": 3.64, "RPBE": 4.05}]}, {"quantity": "the static binding energy of an interstitial guest to the vacancy, positive where they attract, in eV", "methods_and_checks": ["Calculated in VASP, in an ideal crystal, at r²SCAN's structures, which began from learned potentials' searches. The other methods are single points. We found no sound measurement for this sort of guest and host, so these values are unchecked."], "members": [{"member": "TiN (N site)", "note": "Its own record lists a doubt.", "r²SCAN": 6.97, "r²SCAN+rVV10": 7.11, "PBEsol": 6.73, "RPBE": 6.24}, {"member": "TiN (Ti site)", "note": "Its own record lists a doubt.", "r²SCAN": 5.09, "r²SCAN+rVV10": 5.36, "PBEsol": 6.22, "RPBE": 4.88}, {"member": "Ti₂N (N site)", "note": "This crystal has empty places, and in the lowest interstitial at least one of its atoms has left its own site, which may take a high barrier. The values assume that such an atom stays near, though it may go off altogether and leave the guest with a vacancy. By the quicker settings, the guest in the undisturbed crystal lies about 0.6 eV higher, and would have a higher solution energy, a stronger binding to vacancies and perhaps a lower barrier, by up to that much. Its own record lists a doubt.", "r²SCAN": 1.94, "r²SCAN+rVV10": 1.94, "PBEsol": 2.02}, {"member": "Ti₂N (Ti site)", "note": "This crystal has empty places, and in the lowest interstitial at least one of its atoms has left its own site, which may take a high barrier. The values assume that such an atom stays near, though it may go off altogether and leave the guest with a vacancy. By the quicker settings, the guest in the undisturbed crystal lies about 0.6 eV higher, and would have a higher solution energy, a stronger binding to vacancies and perhaps a lower barrier, by up to that much. That vacancy isn't a plain one: with the guest a host atom leaves its site. Its own record lists a doubt.", "r²SCAN": 1.36, "r²SCAN+rVV10": 1.43, "PBEsol": 1.43, "RPBE": 1.25}, {"member": "ordered TiAlN₂ (Al site)", "note": "That vacancy isn't a plain one: when alone a host atom takes another element's site, and with the guest a host atom takes another element's site. Its own record lists a doubt.", "r²SCAN": 3.61, "r²SCAN+rVV10": 3.82, "PBEsol": 4.67, "RPBE": 3.45}, {"member": "ordered TiAlN₂ (N site)", "note": "Its own record lists a doubt.", "r²SCAN": 6.36, "r²SCAN+rVV10": 6.44, "PBEsol": 5.98, "RPBE": 5.62}, {"member": "ordered TiAlN₂ (Ti site)", "note": "That vacancy isn't a plain one: when alone a host atom takes another element's site, and with the guest a host atom takes another element's site. Its own record lists a doubt.", "r²SCAN+rVV10": 3.67, "PBEsol": 4.57, "RPBE": 3.35}, {"member": "ZrN (N site)", "r²SCAN": 5.86, "r²SCAN+rVV10": 5.94, "PBEsol": 5.82, "RPBE": 5.46}, {"member": "ZrN (Zr site)", "r²SCAN": 2.62, "r²SCAN+rVV10": 2.78, "PBEsol": 3.07, "RPBE": 2.46}, {"member": "orthorhombic MoN (Mo site)", "note": "Its own record lists a doubt.", "r²SCAN+rVV10": 2.12, "PBEsol": 2.42, "RPBE": 1.52}, {"member": "orthorhombic MoN (N site)", "note": "Its own record lists a doubt.", "r²SCAN": 4.37, "r²SCAN+rVV10": 4.5, "PBEsol": 4.33, "RPBE": 3.89}, {"member": "HfN (Hf site)", "note": "Its own record lists a doubt.", "r²SCAN": 2.47, "r²SCAN+rVV10": 2.65, "PBEsol": 2.92, "RPBE": 2.26}, {"member": "HfN (N site)", "note": "Its own record lists a doubt.", "r²SCAN": 5.95, "r²SCAN+rVV10": 6.05, "PBEsol": 6.06, "RPBE": 5.54}, {"member": "Ta₂N (N site)", "note": "This crystal has empty places, and in the lowest interstitial at least one of its atoms has left its own site, which may take a high barrier. The values assume that such an atom stays near, though it may go off altogether and leave the guest with a vacancy. By the quicker settings, the guest in the undisturbed crystal lies about 0.8 eV higher, and would have a higher solution energy, a stronger binding to vacancies and perhaps a lower barrier, by up to that much. N has 2 kinds of site, and its lowest vacancy found is on the Wyckoff site 2d with or without the guest. Its own record lists a doubt.", "r²SCAN": 2.35, "r²SCAN+rVV10": 2.36, "PBEsol": 2.22, "RPBE": 2.19}, {"member": "Ta₂N (Ta site)", "note": "This crystal has empty places, and in the lowest interstitial at least one of its atoms has left its own site, which may take a high barrier. The values assume that such an atom stays near, though it may go off altogether and leave the guest with a vacancy. By the quicker settings, the guest in the undisturbed crystal lies about 0.8 eV higher, and would have a higher solution energy, a stronger binding to vacancies and perhaps a lower barrier, by up to that much. That vacancy isn't a plain one: with the guest a host atom leaves its site. Its own record lists a doubt.", "r²SCAN": 2.38, "r²SCAN+rVV10": 2.47, "PBEsol": 2.43, "RPBE": 2.27}, {"member": "Ta₄N₅ (N site)", "note": "N has 2 kinds of site, and its lowest vacancy found is on the Wyckoff site 8h with or without the guest.", "r²SCAN": 3.71, "r²SCAN+rVV10": 3.68, "PBEsol": 3.57, "RPBE": 3.61}, {"member": "Ta₄N₅ (Ta site)", "r²SCAN": 1.49, "r²SCAN+rVV10": 1.59, "PBEsol": 2.43, "RPBE": 1.68}, {"member": "ε-TaN (N site)", "note": "Its own record lists a doubt.", "r²SCAN": 4.17, "r²SCAN+rVV10": 4.19, "PBEsol": 3.91, "RPBE": 3.73}, {"member": "ε-TaN (Ta site)", "note": "Ta has 2 kinds of site, and its lowest vacancy found is on the Wyckoff site 2d alone, and on the site 1a with the guest, so the binding energy includes that move. Its own record lists a doubt.", "r²SCAN+rVV10": 3.87, "PBEsol": 4.2, "RPBE": 3.04}, {"member": "θ-TaN (N site)", "note": "Its own record lists a doubt.", "r²SCAN": 9.11, "r²SCAN+rVV10": 9.24, "PBEsol": 8.92, "RPBE": 8.31}, {"member": "θ-TaN (Ta site)", "note": "Its own record lists a doubt.", "r²SCAN": 5.58, "r²SCAN+rVV10": 5.85, "PBEsol": 6.11, "RPBE": 5.02}]}]}